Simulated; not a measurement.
{"property": "local vibrational modes of a defect", "host": "bixbyite Sc₂O₃", "formula": "Sc2O3", "defect": "Al on a site of Sc paired with a vacancy of O", "symbol": "Al_Sc–v_O", "charge": "+1", "space_group_of_the_host": "Ia-3", "series": ["Local modes of Al on a site of Sc paired with another defect, in bixbyite Sc₂O₃", "Local modes of Al_Sc–v_O in bixbyite Sc₂O₃, by charge", "Local modes of Al_Sc–v_O(+1) across hosts"], "method": "Every value is calculated by DFT, and not measured, in the plane-wave PAW program VASP 6.6.1, and is in the meta-GGA r²SCAN unless it's under another method's name. The cell has 80 sites, on the lattice of r²SCAN in our DFT code, with one mean-value k-point, a cutoff of 500 eV and the PAW files Al, O_GW_new and Sc_sv_GW. Its charge has a uniform background, and its forces no correction for that. Each run began with a rough one in PBEsol, from neutral atoms, whose mismatch in charge can set off a BRMIX warning there. The form and spin that it starts from were the lowest at this charge in HSE06, in a search of many sites, shapes and spins in our DFT code, on an earlier build, in which this charge is stable for some Fermi levels. That leaves out states whose carrier spreads into the host's bands. Such a search misses a lower form in about 4% of cases. r²SCAN relaxed that start, and moved the light atom (Al#1) by ±0.02 Å along three axes. The other force constants began as the perfect supercell's in r²SCAN, with guessed springs for new bonds. Those that a local mode needs were then calculated, by further moves along it, until at least 95% of it lay along calculated moves. That analysis is by our own code. To compare methods, the screened hybrid HSE06 and the GGAs PBEsol and RPBE were each set to relax the defect in that cell, and to move one light atom there along its stiffest axis. All keep that one lattice. Each method's own would change its values. There is no dispersion term, spin–orbit coupling, temperature or zero-point expansion of the lattice.", "lab_check": "For modes of heavier atoms, r²SCAN passed a check against 45 measured lines in semiconductors, with none in an oxide. It found no mode for one. Its harmonic values of the rest were 2.0% off on average and 9% at worst, and its changes between defects in one host were 8% off, with the right sign in 269 of the 270 that were over 3%. HSE06 was about 2% off, and PBEsol and RPBE 3 to 4% too low. Over both H and heavier atoms, 45 isotope shifts were 4.6% off. Most of the measured lines were read in abstracts, reviews and tables, and no mode in a gap of the host's bands was among them.", "known_error": "In 95 defects in oxides, nitrides and other crystals with wide gaps, a cell of about twice this size changed local modes by 0.5% on average and 2.6% at most, but for one that relaxed otherwise. A 2×2×2 k-mesh changed those of about 120 defects by 0.2% on average and 3% at most. Harder PAW files at 950 eV changed 115 defects' modes by 0.5% on average and 7% at most. Moving every atom changed three defects' by at most 0.2%. A mode near a band's edge can count as local in one cell and not in another, and one can be missed if it's weakly localised, above all in a gap, or if it lies mostly on a displaced neighbour. Under 1,000 cm⁻¹ HSE06's values, which come from its forces, are now and then rough. ", "definitions": "A local mode here lies outside the perfect crystal's phonon bands (over 1% above their top, or in a gap and 2.5% clear of them), and has at least 30% of its kinetic energy on the light atoms and their neighbours. The defect's other atoms may have modes of their own, which are given apart, and only where they were calculated and lie over 2% above the bands. The point group is that of the atoms within about 3 Å of the defect, to 0.05 Å. Modes that it makes degenerate are given as one, at their mean, since the cell's shape and its k-points can split them, and can lower the point group too. Wavenumbers are harmonic unless they're called anharmonic, and are for each element's commonest isotope. Whether a mode shows in infrared absorption or Raman scattering isn't calculated. A light atom's force constants and own wavenumbers are with every other atom held, along its three principal axes, and aren't lines of a spectrum. Its quartiles are those of the wavenumbers among which its kinetic energy along that axis is shared once all atoms move. Inside the host's bands these are rough, since they rest mostly on the perfect crystal's force constants, and are no sharp lines. A small v is a vacancy.", "structure_in_r²SCAN": {"shape": "One Al lies on a 6-fold site of Sc, with 5 O at 1.84 to 1.95 Å. A 4-fold site of O is empty, 2.34 Å from the Al.", "point_group": "C1", "atoms_Å": {"Al#1": "0.000 0.000 0.000", "O#2": "-0.785 1.206 1.146", "O#3": "1.300 -0.971 1.028", "O#4": "1.339 0.995 -0.971", "O#5": "-1.172 0.664 -1.394", "O#6": "-1.226 -1.348 0.693"}, "largest_force_left_eV/Å": 0.003}, "electrons_in_r²SCAN": {"net_spin_μB": 1, "least_gap_within_one_spin_at_the_k_point_eV": 1.9, "energies_of_other_net_spins_above_it_unrelaxed_eV": {"3 μB": 4.69}}, "top_of_the_host's_phonon_bands_in_r²SCAN": "703 cm⁻¹, from the force constants of a perfect cell of 160 sites. Those lack the long-range field of the longest longitudinal optical waves, which may lie higher, or in a gap. Without that field a gap among the optical bands can also close, and a mode in it then isn't listed.", "local_modes": "In r²SCAN none was found about Al#1, whose motion is shared among the host's own modes, or only weakly localised.", "light_atoms_in_r²SCAN": [{"atom": "Al#1", "neighbours_Å": {"O#2": 1.839, "O#3": 1.921, "O#4": 1.93, "O#5": 1.939, "O#6": 1.95}, "principal_axes": [{"axis": "0.72 -0.59 -0.38", "force_constant_eV/Å²": 18.3, "own_wavenumber_cm⁻¹": 429, "quartiles_cm⁻¹": [260, 400, 510]}, {"axis": "-0.05 -0.58 0.81", "force_constant_eV/Å²": 16.1, "own_wavenumber_cm⁻¹": 403, "quartiles_cm⁻¹": [320, 390, 460]}, {"axis": "0.70 0.56 0.45", "force_constant_eV/Å²": 12.3, "own_wavenumber_cm⁻¹": 352, "quartiles_cm⁻¹": [260, 310, 380]}]}], "own_wavenumber_of_Al#1_along_its_stiffest_axis": {"by_method_cm⁻¹": {"r²SCAN": 429, "HSE06": 428, "PBEsol": 412, "RPBE": 415}, "methods'_range_as_%_of_their_mean": 4.0}, "bonds_by_method_Å": {"Al#1–O#2": {"r²SCAN": 1.839, "HSE06": 1.838, "PBEsol": 1.852, "RPBE": 1.854}}, "host_crystal": {"primitive_cell_Å": ["4.9169 4.9169 4.9169", "4.9169 -4.9169 -4.9169", "-4.9169 4.9169 -4.9169"], "supercell_matrices": {"80 sites": [[1, 0, 1], [0, 1, 1], [-1, -1, 0]]}}, "run_times": ["r²SCAN relaxation, force constants and local modes, in VASP, in the small cell (79 atoms): 2,111 s on 16 vCPUs (Intel Xeon).", "HSE06 relaxation and displacements, in VASP, in the small cell (79 atoms): 4,763 s on 32 vCPUs (AMD EPYC).", "PBEsol relaxation and displacements, in VASP, in the small cell (79 atoms): 693 s on 16 vCPUs (AMD EPYC).", "RPBE relaxation and displacements, in VASP, in the small cell (79 atoms): 842 s on 16 vCPUs (Intel Xeon).", "r²SCAN single point at another spin, in VASP, in the small cell (79 atoms): 353 s on 16 vCPUs (AMD EPYC)."]}